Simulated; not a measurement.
{"material": "R-3m B₁₃C₂(01-12) on P2₁/c La₂Si₂O₇(011)", "family": "metals on semiconductors and insulators", "design": {"substrate": "La2Si2O7", "film": "B13C2", "fit": 1}, "method": "One abrupt interface between two stoichiometric slabs in vacuum, at 0 K, with the film strained to the substrate. Indices are on the axes of each space group's standard setting. Each crystal was relaxed beforehand in r²SCAN+rVV10 in VASP. The learned potential PET-MAD ranked its faces and endings, and with D3 chose the arrangement, and but for magnetic metals and some other magnets set the film's thinning and inner displacements and each slab's far face, which DFT holds as they are. r²SCAN+rVV10 in our DFT code (PAW, 480 eV, dipole correction) relaxed up to 6 Å on each side of the interface, and the same atoms of each slab alone, for up to three pairs of endings. The values are those of the pair with the highest work of separation less the cost of its two cuts, which is the potential's less what the bare slabs gain in DFT. Band edges are those of the unstrained bulk crystals in HSE06, plus any spin–orbit shift from r²SCAN in VASP, lined up by the atoms' potentials in each slab's middle, and followed to the interface along any field there.", "check_against_measurements": {"summary": "The barriers were compared with published measurements on 249 pairs, whatever face was measured and with a pair's two barriers related by its measured gap, and were 0.45 eV off for electrons and 0.53 for holes (root mean square), with the largest misses on wide gaps. Their differences between two substrates under one metal beat predicting none, though for electrons only narrowly without the gaps of over 5 eV, but those between two metals on one substrate didn't: they were 0.44 eV off against 0.38, though 70% of those measured at 0.2 eV or more had the right sign. The works were compared with those of 62 pairs, mostly from liquid drops on ceramics or glass and then raised by 28% (the median by which the solid metals' calculated surface energies exceed their liquids' measured surface tensions), and were 0.76 J/m² too high on average, most of all on nitrides, SiC and diamond, and their differences were worse than predicting none (1.04 against 0.54 J/m²). The dipole is unchecked. Where two metals' barriers were calculated to differ by 0.65 eV or more, the measured difference was typically a third of that, so a ranking of metals is the calculation's, and may not hold in real contacts. The 25 electron barriers that were calculated at 0.6 eV or less, with 1.5 eV or more for holes, were 0.5 eV too low on average. About a fifth of the library was added after this comparison: most of its magnets, ordered alloys and semimetals, every crystal of over 24 atoms, and those with Pr, Nd or a noble gas. Eleven electron barriers with those metals, seven of them Cr's, were then 0.77 eV off, or 0.43 without Cr on BN, which was 2.2 eV too low. Three more were stopped unfinished.", "properties": {"electron barrier": {"bar": "missed, with an error in a change of substrate of 0.63 eV, against a bar of 0.40 and 1.31 for predicting no change", "least_change_taken_as_resolved": "0.65 eV"}, "hole barrier": {"bar": "missed, with an error in a change of substrate of 0.80 eV, against a bar of 0.40 and 1.71 for predicting no change", "least_change_taken_as_resolved": "0.8 eV"}}, "failed": {"a barrier's change between two metals on one substrate": "an error of 0.44 eV, against a bar of 0.40 and 0.38 for predicting no change", "work of separation": "an error in a change of 1.04 J/m², against a bar of 0.45 and 0.54 for predicting no change"}}, "known_limit": "Against measurements of liquid metals on crystals with a gap, this method's works of separation did worse than predicting no change. They are those of ideal, clean faces, and can be many times the measured ones, above all on diamond, SiC and nitrides.", "warnings": ["Only those faces of La₂Si₂O₇ that have small cells were tried, so it may have one of lower energy.", "Nothing tests how far the two crystals would react in time, or whether this interface could be grown. Other faces, endings or oxygen contents can give very different values."], "caution": "Some of these results are doubtful; see the notes after them.", "substrate": {"formula": "La2Si2O7", "space_group": "P2_1/c", "lattice_lengths_A": [5.424, 8.746, 14.177], "face": "(011)", "cells_in_the_ending": 1, "outer_planes_before_relaxing": "La, La at 0.4 Å, O₂ at 0.9 Å, O₃ at 1.4 Å (the cut goes through a plane of La₂O, and leaves it partly filled, with La)", "on_the_relaxed_bare_face": "each element's outermost atom lies at a depth of 0.0 Å for La, 0.2 Å for O and 1.2 Å for Si", "hse06_gap_eV": 6.95, "r2scan_rvv10_gap_without_spin_orbit_coupling_eV": 5.57, "spin_orbit_coupling_included": true, "bare_ionisation_energy_eV": 5.21, "bare_electron_affinity_eV": -1.74}, "film": {"formula": "B13C2", "space_group": "R-3m", "lattice_lengths_A": [5.644, 5.644, 12.078], "face": "(01-12)", "cells_in_the_ending": 1, "outer_planes_before_relaxing": "B₃, C at 0.6 Å, B₂ at 1.0 Å, B₃ at 1.5 Å", "on_the_relaxed_bare_face": "each element's outermost atom lies at a depth of 0.0 Å for B and 0.6 Å for C", "note": "The lattice lengths are the unstrained crystal's, and the bare levels the strained film's.", "bare_work_function_eV": 4.69}, "fit": "3 cells of B₁₃C₂(01-12) on 1 of La₂Si₂O₇(011), with [2-1-10] along [100], in 85.6 Å² and 267 atoms; the film is strained by +1.6% and −3.9% in the plane and +0.6% along its normal", "values": {"electron_barrier_eV": 2.87, "hole_barrier_eV": 4.07, "work_of_separation_J_per_m2": 1.73, "shortest_distance_across_A": 1.47, "interface_dipole_eV": 3.56}, "standard_errors": {}, "definitions": {"electron_barrier_eV": "The substrate's conduction edge less the Fermi level.", "hole_barrier_eV": "The Fermi level less the substrate's valence edge.", "work_of_separation_J_per_m2": "The energy to part the interface into two relaxed slabs, with the film still strained.", "shortest_distance_across_A": "The shortest distance between an atom of the substrate and one of the film.", "interface_dipole_eV": "How far joining raises the film's levels against the substrate's, from where a common vacuum level puts them."}, "search": ["the learned potential PET-MAD, with D3's dispersion, relaxed 48 placings of 3 pairs of endings, and has a work of separation of 1.97 J/m² for this one", "La₂Si₂O₇ ends, before relaxing and in one cell of its face, in La, La at 0.4 Å, O₂ at 0.9 Å, O₃ at 1.4 Å (the cut goes through a plane of La₂O, and leaves it partly filled, with La)", "B₁₃C₂ ends, before relaxing and in one cell of its face, in B₃, C at 0.6 Å, B₂ at 1.0 Å, B₃ at 1.5 Å"], "other_endings": ["in the same DFT with B₁₃C₂ ending in B₃, B₃ at 1.2 Å, C at 1.6 Å, B₂ at 2.1 Å, which ranks 0.78 J/m² behind: electron barrier 3.95 eV, hole barrier 3.00 eV, dipole +3.21 eV and work of separation 1.24 J/m², with a bare work function of 5.42 eV for B₁₃C₂ and B–O nearest across (its joined cell's furthest atom, of B, moved 1.73 Å; less sure, for states deep in a bare slab's gap, a rearranged joined cell and a rearranged bare slab)", "in the same DFT with B₁₃C₂ ending in C, B₂ at 0.4 Å, B₃ at 0.9 Å, B₂ at 1.4 Å, which ranks 1.12 J/m² behind: electron barrier 5.30 eV, hole barrier 1.65 eV, dipole +2.51 eV and work of separation 0.78 J/m², with a bare work function of 6.07 eV for B₁₃C₂ and B–O nearest across (its joined cell's furthest atom, of B, moved 0.98 Å; less sure, for states deep in a bare slab's gap and the start of a reaction or of mixing)"], "bonding": "shortest distance across 1.47 Å (B–O, the film's atom first); contacts within 1.17 times their covalent radii and 0.7 Å of both atoms' shortest: B–O 4.7 per nm² at 1.47–1.50 Å, C–La 3.5 per nm² at 2.33–2.60 Å, B–La 8.2 per nm² at 2.84–3.11 Å", "structure": {"cell_A": [[5.424, 0.0, 0.0], [-0.094, 15.782, 0.0], [0.0, 0.0, 46.08]], "symbols": "La La O O O O O La O Si O O Si O Si Si O O O La O O O O La O O O Si Si O Si O O Si O La O O O O O La La La La O O O O O La O Si O O Si O Si Si O O O La O O O O La O O O Si Si O Si O O Si O La O O O O O La La La La O O O O O La O Si O O Si O Si Si O O O La O O O O La O O O Si Si O Si O O Si O La O O O O O La La B B B C B B B B B B B C B B B B B B C B B B B B B B C B B B B B B C B B B B B B B C B B B B B B C B B B B B B B C B B B B B B C B B B B B B B C B B B B B B C B B B B B B B C B B B B B B C B B B B B B B C B B B B B B C B B B B B B B C B B B B B B C B B B B B B B C B B B", "substrate_atoms": 132, "positions_from_the_learned_potential_A": [[4.16, 8.81, 6.82], [4.36, 2.79, 7.03], [2.6, 10.46, 7.04], [-0.06, 10.71, 7.4], [1.25, 2.45, 7.26], [4.0, 0.8, 7.64], [0.51, 7.66, 7.48], [3.93, 12.67, 8.03], [2.92, 4.25, 8.23], [1.4, 10.67, 8.14], [3.04, 7.55, 8.35], [0.16, 4.46, 8.3], [1.49, 3.54, 8.43], [5.3, 14.54, 8.71], [1.48, 7.85, 8.77], [4.06, 15.57, 8.89], [1.75, 12.05, 8.87], [2.79, 14.56, 9.02], [1.4, 9.43, 9.2], [4.2, 5.78, 9.68], [1.45, 2.93, 9.98], [1.0, 6.94, 10.01], [4.53, 12.32, 10.12], [4.27, 0.71, 10.24], [1.28, 13.65, 10.62], [3.96, 10.02, 11.2], [2.75, 4.85, 11.36], [3.74, 7.36, 11.45], [1.52, 3.78, 11.36], [4.14, 11.61, 11.51], [0.16, 4.64, 11.64], [4.21, 0.27, 11.79], [-0.08, 15.01, 12.14], [2.79, 12.22, 12.17], [3.97, 8.76, 12.18], [2.75, 15.26, 12.22], [1.4, 6.82, 12.34], [-0.04, 11.92, 12.5], [1.87, 2.88, 12.65], [4.5, 1.54, 12.75], [5.34, 8.67, 13.08], [2.75, 8.84, 13.29], [4.08, 3.81, 13.48], [1.36, 0.88, 13.64], [4.07, 13.66, 13.91], [1.35, 10.73, 14.07], [2.68, 5.7, 14.26], [0.09, 5.87, 14.47], [0.93, 13.0, 14.81], [3.55, 11.66, 14.9], [0.04, 2.62, 15.05], [4.02, 7.72, 15.21], [2.58, 15.06, 15.33], [1.45, 5.78, 15.37], [2.63, 2.32, 15.38], [-0.01, 15.32, 15.41], [1.21, 14.27, 15.76], [5.3, 9.88, 15.87], [1.28, 2.92, 16.06], [3.94, 10.74, 16.16], [1.74, 7.15, 16.17], [2.71, 9.69, 16.27], [1.45, 4.51, 16.37], [4.11, 0.99, 16.85], [1.22, 13.83, 17.32], [0.89, 2.11, 17.39], [4.54, 7.59, 17.44], [4.11, 11.64, 17.51], [1.32, 8.71, 17.98], [3.98, 5.18, 18.46], [2.71, 0.0, 18.56], [3.69, 2.54, 18.67], [1.39, 14.73, 18.67], [4.15, 6.77, 18.77], [0.03, 15.59, 18.96], [4.12, 11.21, 19.07], [5.34, 10.16, 19.42], [2.79, 7.38, 19.45], [3.97, 3.91, 19.47], [2.75, 10.42, 19.5], [1.4, 1.97, 19.62], [5.38, 7.08, 19.78], [1.78, 13.81, 19.93], [4.4, 12.47, 20.03], [5.34, 3.82, 20.36], [2.75, 3.99, 20.57], [3.98, 14.75, 20.76], [1.26, 11.81, 20.92], [4.07, 8.82, 21.19], [1.35, 5.88, 21.35], [2.68, 0.85, 21.54], [0.09, 1.02, 21.75], [0.93, 8.15, 22.09], [3.55, 6.81, 22.18], [-0.05, 13.55, 22.33], [4.02, 2.88, 22.49], [2.58, 10.21, 22.61], [1.45, 0.9, 22.62], [2.55, 13.3, 22.55], [-0.02, 10.43, 22.72], [1.21, 9.42, 23.1], [5.33, 5.04, 23.11], [1.21, 13.83, 23.31], [4.0, 5.93, 23.41], [1.73, 2.3, 23.38], [2.79, 4.85, 23.44], [1.35, 15.43, 23.62], [3.98, 11.91, 24.14], [1.11, 9.02, 24.75], [0.87, 12.94, 24.57], [4.53, 2.88, 24.86], [4.22, 6.76, 24.79], [1.34, 3.98, 25.02], [3.54, 0.56, 25.66], [2.42, 10.93, 25.93], [3.36, 13.69, 25.59], [1.04, 10.13, 26.02], [3.86, 2.11, 26.08], [5.2, 11.08, 25.99], [4.29, 6.08, 26.3], [0.25, 5.35, 26.51], [2.42, 2.63, 26.54], [4.02, 14.94, 26.3], [2.91, 5.33, 26.47], [1.42, 12.89, 26.87], [4.82, 2.06, 27.41], [0.97, 9.47, 27.59], [4.38, 7.34, 27.35], [0.18, 14.98, 26.33], [3.29, 15.04, 27.81], [1.63, 7.18, 27.16], [1.44, 0.76, 27.57], [4.75, 15.48, 39.26], [0.14, 14.09, 39.01], [3.94, 14.09, 39.01], [2.13, 0.55, 38.62], [0.76, 15.58, 38.37], [3.32, 15.58, 38.38], [4.76, 12.99, 37.94], [2.07, 12.34, 38.02], [4.78, 11.3, 37.88], [3.33, 14.02, 37.4], [0.75, 14.03, 37.39], [2.04, 13.3, 36.94], [3.87, 15.56, 36.64], [0.2, 15.56, 36.64], [4.76, 13.99, 36.42], [2.05, 12.5, 35.56], [3.01, 0.43, 35.36], [1.23, 0.43, 35.35], [4.76, 13.24, 35.02], [3.46, 12.48, 34.55], [0.64, 12.46, 34.55], [2.03, 15.22, 34.15], [4.73, 14.34, 34.08], [2.04, 13.46, 34.02], [0.71, 0.41, 33.63], [3.52, 0.42, 33.62], [4.73, 15.43, 33.14], [1.16, 12.44, 32.83], [2.93, 12.45, 32.81], [2.12, 0.37, 32.62], [4.75, 14.66, 31.75], [0.2, 13.08, 31.58], [3.88, 13.1, 31.53], [2.06, 15.3, 31.26], [0.76, 14.59, 30.81], [3.35, 14.62, 30.73], [4.77, 12.08, 30.29], [2.1, 0.74, 30.53], [4.78, 15.64, 30.23], [3.36, 13.07, 29.81], [0.78, 13.05, 29.89], [2.07, 12.33, 29.44], [3.91, 14.57, 29.05], [0.2, 14.52, 29.17], [4.81, 13.13, 28.94], [4.78, 10.22, 39.26], [0.17, 8.83, 39.01], [3.98, 8.83, 39.01], [2.07, 11.07, 38.62], [0.79, 10.32, 38.37], [3.35, 10.31, 38.38], [4.79, 7.73, 37.94], [2.1, 7.08, 38.02], [4.81, 6.04, 37.88], [3.36, 8.76, 37.4], [0.79, 8.77, 37.39], [2.07, 8.04, 36.94], [3.9, 10.3, 36.64], [0.23, 10.3, 36.64], [4.79, 8.73, 36.42], [2.08, 7.24, 35.56], [2.95, 10.95, 35.36], [1.17, 10.95, 35.35], [4.79, 7.98, 35.02], [3.49, 7.21, 34.55], [0.67, 7.2, 34.55], [2.07, 9.96, 34.15], [4.77, 9.08, 34.08], [2.07, 8.19, 34.02], [0.65, 10.93, 33.63], [3.46, 10.95, 33.62], [4.77, 10.17, 33.13], [1.18, 7.2, 32.79], [2.96, 7.2, 32.82], [2.04, 10.89, 32.57], [4.79, 9.42, 31.73], [0.21, 7.87, 31.48], [3.9, 7.86, 31.55], [2.05, 10.11, 31.17], [0.76, 9.37, 30.65], [3.36, 9.37, 30.75], [4.72, 6.87, 30.3], [2.12, 11.11, 30.13], [4.78, 10.37, 30.16], [3.31, 7.84, 29.84], [0.68, 7.8, 29.77], [2.01, 7.06, 29.49], [3.92, 9.31, 29.14], [0.18, 9.29, 28.85], [4.62, 7.8, 28.73], [4.81, 4.96, 39.26], [0.2, 3.57, 39.01], [4.01, 3.57, 39.01], [2.1, 5.81, 38.62], [0.82, 5.06, 38.37], [3.38, 5.05, 38.38], [4.82, 2.47, 37.94], [2.13, 1.82, 38.02], [4.84, 0.78, 37.88], [3.39, 3.5, 37.4], [0.82, 3.51, 37.39], [2.1, 2.78, 36.94], [3.93, 5.04, 36.64], [0.26, 5.04, 36.64], [4.82, 3.47, 36.42], [2.11, 1.98, 35.56], [2.98, 5.69, 35.36], [1.2, 5.69, 35.35], [4.83, 2.72, 35.02], [3.52, 1.95, 34.55], [0.71, 1.94, 34.55], [2.1, 4.69, 34.15], [4.8, 3.82, 34.08], [2.1, 2.93, 34.02], [0.68, 5.67, 33.63], [3.49, 5.69, 33.62], [4.79, 4.92, 33.16], [1.21, 1.93, 32.81], [3.01, 1.94, 32.82], [2.08, 5.65, 32.61], [4.8, 4.16, 31.79], [0.25, 2.61, 31.53], [3.96, 2.6, 31.54], [2.09, 4.84, 31.25], [0.78, 4.14, 30.79], [3.39, 4.11, 30.79], [4.82, 1.61, 30.29], [2.04, 5.87, 30.25], [4.77, 5.15, 30.28], [3.4, 2.59, 29.83], [0.78, 2.62, 29.81], [2.09, 1.85, 29.67], [3.98, 4.08, 29.18], [0.16, 4.1, 29.18], [4.78, 2.63, 28.76]], "relaxed_positions_A": [[4.16, 8.81, 6.82], [4.36, 2.79, 7.03], [2.6, 10.46, 7.04], [-0.06, 10.71, 7.4], [1.25, 2.45, 7.26], [4.0, 0.8, 7.64], [0.51, 7.66, 7.48], [3.93, 12.67, 8.03], [2.92, 4.25, 8.23], [1.4, 10.67, 8.14], [3.04, 7.55, 8.35], [0.16, 4.46, 8.3], [1.49, 3.54, 8.43], [5.3, 14.54, 8.71], [1.48, 7.85, 8.77], [4.06, 15.57, 8.89], [1.75, 12.05, 8.87], [2.79, 14.56, 9.02], [1.4, 9.43, 9.2], [4.2, 5.78, 9.68], [1.45, 2.93, 9.98], [1.0, 6.94, 10.01], [4.53, 12.32, 10.12], [4.27, 0.71, 10.24], [1.28, 13.65, 10.62], [3.96, 10.02, 11.2], [2.75, 4.85, 11.36], [3.74, 7.36, 11.45], [1.52, 3.78, 11.36], [4.14, 11.61, 11.51], [0.16, 4.64, 11.64], [4.21, 0.27, 11.79], [-0.08, 15.01, 12.14], [2.79, 12.22, 12.17], [3.97, 8.76, 12.18], [2.75, 15.26, 12.22], [1.4, 6.82, 12.34], [-0.04, 11.92, 12.5], [1.87, 2.88, 12.65], [4.5, 1.54, 12.75], [5.34, 8.67, 13.08], [2.75, 8.84, 13.29], [4.08, 3.81, 13.48], [1.36, 0.88, 13.64], [4.07, 13.66, 13.91], [1.35, 10.73, 14.07], [2.68, 5.7, 14.26], [0.09, 5.87, 14.47], [0.93, 13.0, 14.81], [3.55, 11.66, 14.9], [0.04, 2.62, 15.05], [4.02, 7.72, 15.21], [2.58, 15.06, 15.33], [1.45, 5.78, 15.37], [2.63, 2.32, 15.38], [-0.01, 15.32, 15.41], [1.21, 14.27, 15.76], [5.3, 9.88, 15.87], [1.28, 2.92, 16.06], [3.94, 10.74, 16.16], [1.74, 7.15, 16.17], [2.71, 9.69, 16.27], [1.45, 4.51, 16.37], [4.11, 0.99, 16.85], [1.22, 13.83, 17.32], [0.89, 2.11, 17.39], [4.54, 7.59, 17.44], [4.11, 11.64, 17.51], [1.32, 8.71, 17.98], [3.98, 5.18, 18.46], [2.71, 0.0, 18.56], [3.69, 2.54, 18.67], [1.39, 14.73, 18.67], [4.15, 6.77, 18.77], [0.03, 15.59, 18.96], [4.12, 11.21, 19.07], [5.34, 10.16, 19.42], [2.79, 7.38, 19.45], [3.97, 3.91, 19.47], [2.75, 10.42, 19.5], [1.4, 1.97, 19.62], [5.38, 7.08, 19.78], [1.78, 13.81, 19.93], [4.4, 12.47, 20.03], [5.34, 3.82, 20.36], [2.75, 3.99, 20.57], [3.98, 14.75, 20.76], [1.26, 11.81, 20.92], [4.07, 8.82, 21.19], [1.35, 5.88, 21.35], [2.68, 0.85, 21.54], [0.09, 1.02, 21.75], [0.93, 8.15, 22.09], [3.55, 6.81, 22.18], [-0.05, 13.55, 22.33], [4.02, 2.88, 22.49], [2.58, 10.21, 22.61], [1.45, 0.91, 22.63], [2.55, 13.3, 22.56], [-0.02, 10.43, 22.7], [1.21, 9.42, 23.1], [5.33, 5.05, 23.12], [1.2, 13.83, 23.32], [4.0, 5.93, 23.42], [1.74, 2.31, 23.39], [2.78, 4.86, 23.45], [1.34, 15.44, 23.64], [3.99, 11.91, 24.12], [1.09, 9.02, 24.75], [0.85, 12.93, 24.58], [4.54, 2.84, 24.85], [4.23, 6.77, 24.8], [1.31, 4.0, 25.02], [3.53, 0.55, 25.69], [2.43, 10.92, 25.9], [3.34, 13.68, 25.59], [1.04, 10.14, 26.02], [3.85, 2.11, 26.08], [5.21, 11.1, 26.04], [4.25, 6.1, 26.31], [0.18, 5.31, 26.56], [2.41, 2.65, 26.52], [3.98, 14.92, 26.32], [2.86, 5.36, 26.45], [1.45, 12.88, 26.89], [4.8, 2.08, 27.41], [1.02, 9.49, 27.6], [4.36, 7.37, 27.36], [0.14, 14.94, 26.38], [3.22, 14.98, 27.83], [1.58, 7.18, 27.17], [1.43, 0.78, 27.51], [4.77, 15.47, 39.31], [0.16, 14.08, 39.07], [3.96, 14.07, 39.07], [2.15, 0.53, 38.68], [0.77, 15.57, 38.43], [3.34, 15.56, 38.44], [4.78, 12.98, 37.99], [2.08, 12.33, 38.08], [4.79, 11.28, 37.94], [3.35, 14.01, 37.46], [0.77, 14.01, 37.45], [2.06, 13.28, 37.0], [3.88, 15.55, 36.7], [0.22, 15.55, 36.7], [4.77, 13.97, 36.47], [2.07, 12.49, 35.62], [3.03, 0.42, 35.41], [1.24, 0.41, 35.41], [4.78, 13.22, 35.08], [3.47, 12.46, 34.61], [0.66, 12.44, 34.61], [2.05, 15.2, 34.21], [4.75, 14.32, 34.14], [2.05, 13.44, 34.08], [0.72, 0.4, 33.69], [3.54, 0.41, 33.68], [4.75, 15.42, 33.2], [1.17, 12.43, 32.88], [2.95, 12.44, 32.88], [2.13, 0.35, 32.69], [4.74, 14.65, 31.79], [0.23, 13.07, 31.63], [3.87, 13.09, 31.57], [2.04, 15.35, 31.3], [0.76, 14.6, 30.82], [3.32, 14.61, 30.78], [4.77, 12.08, 30.37], [2.13, 0.71, 30.44], [4.75, 15.62, 30.24], [3.33, 13.04, 29.86], [0.78, 13.04, 29.91], [2.04, 12.32, 29.36], [3.87, 14.56, 29.1], [0.16, 14.51, 29.19], [4.78, 13.13, 29.02], [4.8, 10.21, 39.31], [0.19, 8.82, 39.07], [3.99, 8.81, 39.07], [2.09, 11.05, 38.68], [0.81, 10.31, 38.43], [3.37, 10.3, 38.44], [4.81, 7.72, 37.99], [2.11, 7.07, 38.08], [4.82, 6.02, 37.94], [3.38, 8.75, 37.46], [0.8, 8.75, 37.45], [2.09, 8.02, 37.0], [3.92, 10.29, 36.7], [0.25, 10.29, 36.7], [4.8, 8.71, 36.47], [2.1, 7.22, 35.62], [2.97, 10.94, 35.41], [1.18, 10.93, 35.41], [4.81, 7.96, 35.08], [3.5, 7.2, 34.61], [0.69, 7.18, 34.61], [2.08, 9.94, 34.21], [4.78, 9.06, 34.14], [2.08, 8.18, 34.08], [0.66, 10.92, 33.69], [3.48, 10.93, 33.68], [4.79, 10.15, 33.19], [1.2, 7.18, 32.86], [2.98, 7.19, 32.88], [2.06, 10.88, 32.66], [4.81, 9.4, 31.78], [0.25, 7.84, 31.53], [3.9, 7.84, 31.6], [2.07, 10.15, 31.21], [0.79, 9.36, 30.69], [3.36, 9.35, 30.8], [4.76, 6.86, 30.34], [2.08, 11.19, 30.21], [4.81, 10.36, 30.21], [3.34, 7.82, 29.89], [0.74, 7.79, 29.81], [2.07, 7.05, 29.45], [3.99, 9.28, 29.23], [0.26, 9.29, 28.88], [4.66, 7.78, 28.76], [4.83, 4.94, 39.31], [0.22, 3.56, 39.07], [4.02, 3.55, 39.07], [2.12, 5.79, 38.68], [0.84, 5.05, 38.43], [3.4, 5.04, 38.44], [4.84, 2.46, 37.99], [2.14, 1.8, 38.08], [4.86, 0.76, 37.94], [3.41, 3.49, 37.46], [0.83, 3.49, 37.45], [2.12, 2.76, 37.0], [3.95, 5.03, 36.7], [0.28, 5.03, 36.7], [4.84, 3.45, 36.47], [2.13, 1.96, 35.62], [3.0, 5.68, 35.41], [1.21, 5.67, 35.41], [4.84, 2.7, 35.08], [3.53, 1.94, 34.61], [0.72, 1.92, 34.61], [2.11, 4.68, 34.21], [4.81, 3.8, 34.14], [2.12, 2.92, 34.08], [0.69, 5.66, 33.69], [3.51, 5.67, 33.68], [4.81, 4.91, 33.21], [1.23, 1.92, 32.87], [3.02, 1.92, 32.88], [2.1, 5.63, 32.68], [4.82, 4.14, 31.85], [0.29, 2.58, 31.58], [3.94, 2.58, 31.58], [2.11, 4.88, 31.28], [0.82, 4.11, 30.82], [3.38, 4.09, 30.84], [4.82, 1.6, 30.33], [2.09, 5.93, 30.3], [4.8, 5.12, 30.28], [3.4, 2.57, 29.87], [0.81, 2.58, 29.84], [2.12, 1.81, 29.57], [3.99, 4.05, 29.24], [0.2, 4.07, 29.22], [4.79, 2.62, 28.79]], "largest_force_eV_per_A": 0.023}, "notes_on_the_results": {"warnings": ["The slab of La₂Si₂O₇ carries a field, by which its levels are put 0.26 eV lower at the interface than in its middle. The values are less sure for that.", "Alone, the slab of La₂Si₂O₇ has states deep in its gap, as a face that isn't fully reconstructed does. Its bare levels, the dipole and the work may therefore be far from a real surface's, and so may the line-up where the crystals hardly bond.", "The joined cell has rearranged, moving an atom of O in La₂Si₂O₇ by 1.3 Å, and another search could end elsewhere."]}, "run_times": ["structure search with the learned potential PET-MAD and D3 (267 atoms): 1,159 s on 16 vCPUs (AMD EPYC).", "r²SCAN+rVV10 potentials and edges of a bulk crystal in our DFT code (44 atoms): 11 s on 16 vCPUs (AMD EPYC).", "HSE06 band edges of a bulk crystal in our DFT code (44 atoms): 19 s on 60 vCPUs (AMD EPYC).", "r²SCAN+rVV10 relaxation of a slab in our DFT code, 11 runs (132 to 267 atoms): 97 to 3,958 s each on 16 vCPUs (Intel Xeon).", "r²SCAN+rVV10 single point of a slab in our DFT code, 7 runs (132 to 267 atoms): 43 to 686 s each on 16 vCPUs (AMD EPYC, Intel Xeon)."]}